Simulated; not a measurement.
{"formula": "Mg2Ta2O7", "space_group": "P-1", "property": "Bader charges", "method": {"name": "r²SCAN, with Bader's analysis of the density", "program": "our DFT code", "known_error": "In our tests on over 100 crystals, our DFT code's and VASP's mean charges of an element differed by 0.01 e in the median, and by about 0.3 e at most, in perchlorates, where our DFT code's match a calculation with all the electrons."}, "notes": ["Sites are numbered by element in the order of the structure's list, and are given only where an element's atoms differ by 0.05 e or more.", "A Bader charge is not an oxidation state: in a salt it's usually smaller, and in an alloy it also counts how the atoms share the space.", "Our own script averages the atoms' charges, and gives any maximum of the density on a bond between two like atoms of a non-metal or metalloid to those atoms.", "The values leave out spin–orbit coupling.", "The remaining notes are on the crystal's structure and ground state.", "In a wide-gap oxide of Ti, V, Nb, Ta, Mo or W, the gap in r²SCAN is typically 0 to 15% below the measured edge of absorption, by our tests."], "structure": {"cell": {"a": 5.26, "b": 5.095, "c": 5.429, "alpha": 102.3, "beta": 101.92, "gamma": 92.88}, "sites": [["Mg", "2i", 0.034, 0.3414, 0.252], ["Ta", "2i", 0.4194, 0.2073, 0.8087], ["O", "1f", 0.5, 0, 0.5], ["O", "2i", 0.1254, 0.3201, 0.6163], ["O", "2i", 0.2594, 0.9268, 0.9398], ["O", "2i", 0.3279, 0.4743, 0.1276]], "relaxed_in": "r²SCAN", "starting_structure": "a guess, made by putting other elements into another crystal's structure, and relaxing or resizing it with learned potentials"}, "values": {"mean_charges_e": {"Mg": 1.76, "Ta": 3.03, "O": -1.37}, "charges_of_unlike_sites_e": {"O1": -1.25, "O2": -1.39, "O3": -1.39, "O4": -1.39}, "mean_basin_volumes_Å3": {"Mg": 5.2, "Ta": 9.2, "O": 15.6}}, "ground_state": {"method": "r²SCAN", "program": "our DFT code", "energy_above_hull_meV_per_atom": 41, "magnetic_order": "none"}, "notes_on_the_results": {"notes": ["The remaining notes are on the crystal's structure and ground state.", "The crystal's relaxation began in space group P-1 with 22 atoms in the primitive cell, and ended within 0.03 Å of a smaller cell in that group."]}, "run_times": {"this_property": ["Our DFT code, r²SCAN single point with Bader charges (11 atoms, 280 k-points): 10 s on 16 vCPUs (AMD EPYC)."]}}